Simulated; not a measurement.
{"material": "P6/mmm LaZn₅(0001) on Fm-3m Li₂S(111)", "family": "metals on semiconductors and insulators", "design": {"substrate": "Li2S", "film": "LaZn5", "fit": 1}, "method": "One abrupt interface between two stoichiometric slabs in vacuum, at 0 K, with the film strained to the substrate. Indices are on the axes of each space group's standard setting. Each crystal was relaxed beforehand in r²SCAN+rVV10 in VASP. The learned potential PET-MAD ranked its faces and endings, and with D3 chose the arrangement, and but for magnetic metals and some other magnets set the film's thinning and inner displacements and each slab's far face, which DFT holds as they are. r²SCAN+rVV10 in our DFT code (PAW, 480 eV, dipole correction) relaxed up to 6 Å on each side of the interface, and the same atoms of each slab alone, for up to three pairs of endings. The values are those of the pair with the highest work of separation less the cost of its two cuts, which is the potential's less what the bare slabs gain in DFT. Band edges are those of the unstrained bulk crystals in HSE06, plus any spin–orbit shift from r²SCAN in VASP, lined up by the atoms' potentials in each slab's middle, and followed to the interface along any field there.", "check_against_measurements": {"summary": "The barriers were compared with published measurements on 249 pairs, whatever face was measured and with a pair's two barriers related by its measured gap, and were 0.45 eV off for electrons and 0.53 for holes (root mean square), with the largest misses on wide gaps. Their differences between two substrates under one metal beat predicting none, though for electrons only narrowly without the gaps of over 5 eV, but those between two metals on one substrate didn't: they were 0.44 eV off against 0.38, though 70% of those measured at 0.2 eV or more had the right sign. The works were compared with those of 62 pairs, mostly from liquid drops on ceramics or glass and then raised by 28% (the median by which the solid metals' calculated surface energies exceed their liquids' measured surface tensions), and were 0.76 J/m² too high on average, most of all on nitrides, SiC and diamond, and their differences were worse than predicting none (1.04 against 0.54 J/m²). The dipole is unchecked. Where two metals' barriers were calculated to differ by 0.65 eV or more, the measured difference was typically a third of that, so a ranking of metals is the calculation's, and may not hold in real contacts. The 25 electron barriers that were calculated at 0.6 eV or less, with 1.5 eV or more for holes, were 0.5 eV too low on average. About a fifth of the library was added after this comparison: most of its magnets, ordered alloys and semimetals, every crystal of over 24 atoms, and those with Pr, Nd or a noble gas. Eleven electron barriers with those metals, seven of them Cr's, were then 0.77 eV off, or 0.43 without Cr on BN, which was 2.2 eV too low. Three more were stopped unfinished.", "properties": {"electron barrier": {"bar": "missed, with an error in a change of substrate of 0.63 eV, against a bar of 0.40 and 1.31 for predicting no change", "least_change_taken_as_resolved": "0.65 eV"}, "hole barrier": {"bar": "missed, with an error in a change of substrate of 0.80 eV, against a bar of 0.40 and 1.71 for predicting no change", "least_change_taken_as_resolved": "0.8 eV"}}, "failed": {"a barrier's change between two metals on one substrate": "an error of 0.44 eV, against a bar of 0.40 and 0.38 for predicting no change", "work of separation": "an error in a change of 1.04 J/m², against a bar of 0.45 and 0.54 for predicting no change"}}, "known_limit": "Against measurements of liquid metals on crystals with a gap, this method's works of separation did worse than predicting no change. They are those of ideal, clean faces, and can be many times the measured ones, above all on diamond, SiC and nitrides. Our DFT code often warns that a k-mesh, which is shifted off Γ, lacks the crystal's symmetry. For 107 bulk crystals with that warning, the HSE06 gaps were within 0.1 eV of VASP's. Its effect on the slabs is untested.", "warnings": ["Nothing tests how far the two crystals would react in time, or whether this interface could be grown. Other faces, endings or oxygen contents can give very different values."], "caution": "Some of these results are doubtful; see the notes after them.", "substrate": {"formula": "Li2S", "space_group": "Fm-3m", "lattice_lengths_A": [5.66, 5.66, 5.66], "face": "(111)", "cells_in_the_ending": 1, "outer_planes_before_relaxing": "Li, S at 0.8 Å, Li at 1.6 Å", "on_the_relaxed_bare_face": "each element's outermost atom lies at a depth of 0.0 Å for Li and 0.7 Å for S", "hse06_gap_eV": 4.32, "r2scan_rvv10_gap_without_spin_orbit_coupling_eV": 3.8, "spin_orbit_coupling_included": false, "bare_ionisation_energy_eV": 5.18, "bare_electron_affinity_eV": 0.86}, "film": {"formula": "LaZn5", "space_group": "P6/mmm", "lattice_lengths_A": [5.41, 5.41, 4.183], "face": "(0001)", "cells_in_the_ending": 1, "outer_planes_before_relaxing": "LaZn₂, Zn₃ at 2.1 Å", "on_the_relaxed_bare_face": "each element's outermost atom lies at a depth of 0.0 Å for Zn and 0.0 Å for La", "note": "The lattice lengths are the unstrained crystal's, and the bare levels the strained film's.", "bare_work_function_eV": 3.75}, "fit": "4 cells of LaZn₅(0001) on 7 of Li₂S(111), with [2-1-10] along [2-31], in 97.1 Å² and 198 atoms; the film is strained by −2.1% and −2.1% in the plane and +1.9% along its normal", "values": {"electron_barrier_eV": 1.18, "hole_barrier_eV": 3.14, "work_of_separation_J_per_m2": 0.59, "shortest_distance_across_A": 2.77, "interface_dipole_eV": 1.71}, "standard_errors": {}, "definitions": {"electron_barrier_eV": "The substrate's conduction edge less the Fermi level.", "hole_barrier_eV": "The Fermi level less the substrate's valence edge.", "work_of_separation_J_per_m2": "The energy to part the interface into two relaxed slabs, with the film still strained.", "shortest_distance_across_A": "The shortest distance between an atom of the substrate and one of the film.", "interface_dipole_eV": "How far joining raises the film's levels against the substrate's, from where a common vacuum level puts them."}, "search": ["the learned potential PET-MAD, with D3's dispersion, relaxed 32 placings of 2 pairs of endings, and has a work of separation of 0.85 J/m² for this one", "Li₂S ends, before relaxing and in one cell of its face, in Li, S at 0.8 Å, Li at 1.6 Å", "LaZn₅ ends, before relaxing and in one cell of its face, in LaZn₂, Zn₃ at 2.1 Å"], "other_endings": ["in the same DFT with LaZn₅ ending in Zn₃, LaZn₂ at 2.1 Å, which ranks 0.07 J/m² behind: electron barrier 2.14 eV, hole barrier 2.18 eV, dipole +1.81 eV and work of separation 0.53 J/m², with a bare work function of 4.81 eV for LaZn₅ and Zn–S nearest across (its joined cell's furthest atom, of Zn, moved 1.29 Å; less sure, for a rearranged joined cell and the start of a reaction or of mixing)"], "bonding": "shortest distance across 2.77 Å (Zn–Li, the film's atom first); contacts within 1.17 times their covalent radii and 0.7 Å of both atoms' shortest: Zn–Li 6.2 per nm² at 2.77–2.85 Å, La–S 6.2 per nm² at 3.07–3.42 Å, La–Li 10.3 per nm² at 3.32–3.76 Å", "structure": {"cell_A": [[-2.001, 10.398, 0.0], [-8.004, -6.932, 0.0], [0.0, 0.0, 44.8]], "symbols": "Li S Li Li S Li Li S Li Li S Li Li S Li Li S Li Li S Li Li S Li Li S Li Li S Li Li S Li Li S Li Li S Li Li S Li Li S Li Li S Li Li S Li Li S Li Li S Li Li S Li Li S Li Li S Li Li S Li Li S Li Li S Li Li S Li Li S Li Li S Li Li S Li Li S Li Li S Li Li S Li Li S Li Li S Li Li S Li Li S Li Li S Li Li S Li Li S Li Li S Li Li S Li Li S Li Zn Zn Zn La Zn Zn Zn Zn Zn La Zn Zn Zn Zn Zn La Zn Zn Zn Zn Zn La Zn Zn Zn Zn Zn La Zn Zn Zn Zn Zn La Zn Zn Zn Zn Zn La Zn Zn Zn Zn Zn La Zn Zn Zn Zn Zn La Zn Zn Zn Zn Zn La Zn Zn Zn Zn Zn La Zn Zn Zn Zn Zn La Zn Zn", "substrate_atoms": 126, "positions_from_the_learned_potential_A": [[-4.0, 6.93, 6.87], [-4.0, -2.31, 7.53], [-6.0, -1.15, 8.37], [-4.0, -2.31, 9.99], [-6.0, -1.16, 10.81], [-4.0, 6.93, 11.61], [-6.0, -1.16, 13.25], [-4.0, 6.93, 14.06], [-4.0, -2.31, 14.88], [-4.0, 6.93, 16.51], [-4.0, -2.31, 17.33], [-6.0, -1.16, 18.15], [-4.0, -2.31, 19.78], [-5.99, -1.18, 20.65], [-3.91, 6.9, 21.34], [-6.2, -1.13, 23.08], [-5.85, -3.44, 23.74], [-4.0, -2.32, 22.48], [-4.0, 0.0, 6.87], [-6.0, 1.16, 7.53], [-8.0, 2.31, 8.37], [-6.0, 1.15, 9.99], [-8.0, 2.31, 10.81], [-4.0, -0.0, 11.61], [-8.0, 2.31, 13.25], [-4.0, -0.0, 14.06], [-6.0, 1.16, 14.88], [-4.0, -0.0, 16.51], [-6.0, 1.16, 17.33], [-8.0, 2.31, 18.15], [-6.0, 1.16, 19.78], [-8.01, 2.31, 20.71], [-4.03, 0.08, 21.33], [-8.01, 2.31, 23.25], [-8.18, -0.07, 24.07], [-6.11, 0.91, 24.83], [-10.0, 3.47, 6.87], [-2.0, 1.16, 7.53], [-4.0, 2.31, 8.37], [-2.0, 1.15, 9.99], [-4.0, 2.31, 10.81], [-0.0, -0.0, 11.61], [-4.0, 2.31, 13.25], [-0.0, -0.0, 14.06], [-2.0, 1.16, 14.88], [-0.0, -0.0, 16.51], [-2.0, 1.16, 17.33], [-4.0, 2.31, 18.15], [-2.0, 1.16, 19.78], [-4.02, 2.33, 20.6], [-7.97, -6.9, 21.47], [-3.99, 2.29, 23.04], [-4.06, -0.15, 23.73], [-2.26, 1.23, 24.75], [-2.0, 3.47, 6.87], [-4.0, 4.62, 7.53], [-6.0, 5.78, 8.37], [-4.0, 4.62, 9.99], [-6.0, 5.78, 10.81], [-2.0, 3.47, 11.61], [-6.0, 5.78, 13.25], [-2.0, 3.47, 14.06], [-4.0, 4.62, 14.88], [-2.0, 3.47, 16.51], [-4.0, 4.62, 17.33], [-6.0, 5.78, 18.15], [-4.0, 4.62, 19.78], [-5.99, 5.8, 20.66], [-2.01, 3.46, 21.39], [-5.93, 5.58, 23.1], [-5.87, 3.34, 24.09], [-3.82, 4.77, 24.77], [-6.0, 3.47, 6.87], [-8.0, 4.62, 7.53], [-8.0, -4.62, 8.37], [-8.0, 4.62, 9.99], [-8.0, -4.62, 10.81], [-6.0, 3.47, 11.61], [-8.0, -4.62, 13.25], [-6.0, 3.47, 14.06], [-8.0, 4.62, 14.88], [-6.0, 3.47, 16.51], [-8.0, 4.62, 17.33], [-8.0, -4.62, 18.15], [-8.0, 4.62, 19.78], [-8.01, -4.64, 20.6], [-6.0, 3.42, 21.47], [-7.99, -4.59, 23.03], [-7.99, -6.74, 24.06], [-7.79, 4.65, 24.83], [-6.0, -3.46, 6.87], [-8.0, -2.31, 7.53], [-2.0, 5.78, 8.37], [-8.0, -2.31, 9.99], [-2.0, 5.78, 10.81], [-6.0, -3.47, 11.61], [-2.0, 5.78, 13.25], [-6.0, -3.47, 14.06], [-8.0, -2.31, 14.88], [-6.0, -3.47, 16.51], [-8.0, -2.31, 17.33], [-2.0, 5.78, 18.15], [-8.0, -2.31, 19.78], [-1.98, 5.78, 20.6], [-6.07, -3.53, 21.33], [-2.03, 5.77, 23.04], [-2.0, 3.46, 23.8], [-7.95, -2.55, 24.76], [-8.0, 0.0, 6.87], [-2.0, 8.09, 7.53], [-2.0, -1.15, 8.37], [-2.0, 8.09, 9.99], [-2.0, -1.16, 10.81], [-8.0, 0.0, 11.61], [-2.0, -1.16, 13.25], [-8.0, -0.0, 14.06], [-2.0, 8.09, 14.88], [-8.0, -0.0, 16.51], [-2.0, 8.09, 17.33], [-2.0, -1.16, 18.15], [-2.0, 8.09, 19.78], [-2.03, -1.16, 20.66], [-8.05, 0.02, 21.47], [-1.88, -0.99, 23.09], [-4.1, 7.04, 23.74], [-2.15, 8.3, 24.83], [-4.58, 0.3, 37.93], [-2.58, 2.04, 37.93], [-2.07, -0.56, 37.93], [-4.08, -2.3, 35.76], [-3.08, 0.59, 35.71], [-3.08, 8.68, 35.7], [-4.58, 0.3, 33.61], [-2.57, 2.04, 33.61], [-2.07, -0.56, 33.61], [-4.08, -2.3, 31.49], [-3.06, 0.59, 31.5], [-3.09, 8.68, 31.5], [-4.56, 0.38, 29.43], [-2.56, 2.04, 29.31], [-2.04, -0.53, 29.38], [-4.01, -2.31, 25.82], [-3.15, 0.46, 27.27], [-3.23, 8.6, 27.32], [-5.58, 5.5, 37.93], [-3.58, 7.23, 37.93], [-3.07, 4.64, 37.93], [-5.08, 2.9, 35.76], [-4.08, 5.79, 35.71], [-2.08, 3.48, 35.7], [-5.58, 5.5, 33.61], [-3.58, 7.23, 33.61], [-3.07, 4.64, 33.61], [-5.06, 2.9, 31.51], [-4.08, 5.79, 31.5], [-2.06, 3.48, 31.45], [-5.56, 5.45, 29.4], [-3.53, 7.2, 29.41], [-3.07, 4.63, 29.32], [-5.17, 2.95, 27.2], [-4.13, 5.9, 27.28], [-2.11, 3.48, 27.14], [-8.58, -3.16, 37.93], [-6.58, -1.43, 37.93], [-6.08, -4.03, 37.93], [-8.08, -5.76, 35.76], [-7.08, -2.87, 35.71], [-7.08, 5.21, 35.7], [-8.58, -3.16, 33.61], [-6.58, -1.43, 33.61], [-6.08, -4.03, 33.61], [-8.08, -5.77, 31.51], [-7.1, -2.87, 31.51], [-7.08, 5.2, 31.51], [-8.58, -3.17, 29.28], [-6.64, -1.41, 29.42], [-6.14, -4.06, 29.44], [-8.07, -5.82, 27.21], [-6.84, -2.85, 27.29], [-7.04, 5.46, 27.33], [-9.58, 2.04, 37.93], [-7.58, 3.77, 37.93], [-7.08, 1.17, 37.93], [-9.08, -0.56, 35.76], [-8.08, 2.32, 35.71], [-6.08, 0.02, 35.7], [-9.58, 2.04, 33.61], [-7.58, 3.77, 33.61], [-7.08, 1.17, 33.61], [-9.08, -0.56, 31.51], [-8.06, 2.32, 31.47], [-6.09, 0.03, 31.5], [-9.58, 2.02, 29.36], [-7.59, 3.78, 29.34], [-7.06, 1.17, 29.32], [-8.98, -0.54, 27.21], [-8.11, 2.32, 27.24], [-5.86, -0.17, 27.33]], "relaxed_positions_A": [[-4.0, 6.93, 6.87], [-4.0, -2.31, 7.53], [-6.0, -1.15, 8.37], [-4.0, -2.31, 9.99], [-6.0, -1.16, 10.81], [-4.0, 6.93, 11.61], [-6.0, -1.16, 13.25], [-4.0, 6.93, 14.06], [-4.0, -2.31, 14.88], [-4.0, 6.93, 16.51], [-4.0, -2.31, 17.33], [-6.0, -1.16, 18.15], [-4.0, -2.31, 19.78], [-6.0, -1.17, 20.62], [-3.92, 6.91, 21.36], [-6.22, -1.14, 23.11], [-5.86, -3.45, 23.73], [-4.01, -2.32, 22.59], [-4.0, 0.0, 6.87], [-6.0, 1.16, 7.53], [-8.0, 2.31, 8.37], [-6.0, 1.15, 9.99], [-8.0, 2.31, 10.81], [-4.0, 0.0, 11.61], [-8.0, 2.31, 13.25], [-4.0, 0.0, 14.06], [-6.0, 1.16, 14.88], [-4.0, 0.0, 16.51], [-6.0, 1.16, 17.33], [-8.0, 2.31, 18.15], [-6.0, 1.16, 19.78], [-8.01, 2.31, 20.66], [-4.03, 0.08, 21.36], [-8.01, 2.31, 23.29], [-8.19, -0.06, 24.02], [-6.12, 0.91, 24.87], [-10.0, 3.47, 6.87], [-2.0, 1.16, 7.53], [-4.0, 2.31, 8.37], [-2.0, 1.15, 9.99], [-4.0, 2.31, 10.81], [0.0, 0.0, 11.61], [-4.0, 2.31, 13.25], [0.0, 0.0, 14.06], [-2.0, 1.16, 14.88], [0.0, 0.0, 16.51], [-2.0, 1.16, 17.33], [-4.0, 2.31, 18.15], [-2.0, 1.16, 19.78], [-4.02, 2.32, 20.56], [-7.96, -6.89, 21.51], [-3.99, 2.29, 23.05], [-4.07, -0.14, 23.73], [-2.24, 1.25, 24.79], [-2.0, 3.47, 6.87], [-4.0, 4.62, 7.53], [-6.0, 5.78, 8.37], [-4.0, 4.62, 9.99], [-6.0, 5.78, 10.81], [-2.0, 3.47, 11.61], [-6.0, 5.78, 13.25], [-2.0, 3.47, 14.06], [-4.0, 4.62, 14.88], [-2.0, 3.47, 16.51], [-4.0, 4.62, 17.33], [-6.0, 5.78, 18.15], [-4.0, 4.62, 19.78], [-5.99, 5.79, 20.63], [-2.0, 3.46, 21.38], [-5.92, 5.58, 23.13], [-5.88, 3.34, 24.04], [-3.8, 4.75, 24.81], [-6.0, 3.47, 6.87], [-8.0, 4.62, 7.53], [-8.0, -4.62, 8.37], [-8.0, 4.62, 9.99], [-8.0, -4.62, 10.81], [-6.0, 3.47, 11.61], [-8.0, -4.62, 13.25], [-6.0, 3.47, 14.06], [-8.0, 4.62, 14.88], [-6.0, 3.47, 16.51], [-8.0, 4.62, 17.33], [-8.0, -4.62, 18.15], [-8.0, 4.62, 19.78], [-8.01, -4.64, 20.56], [-6.0, 3.4, 21.51], [-8.0, -4.59, 23.05], [-7.98, -6.74, 24.02], [-7.77, 4.64, 24.87], [-6.0, -3.46, 6.87], [-8.0, -2.31, 7.53], [-2.0, 5.78, 8.37], [-8.0, -2.31, 9.99], [-2.0, 5.78, 10.81], [-6.0, -3.47, 11.61], [-2.0, 5.78, 13.25], [-6.0, -3.47, 14.06], [-8.0, -2.31, 14.88], [-6.0, -3.47, 16.51], [-8.0, -2.31, 17.33], [-2.0, 5.78, 18.15], [-8.0, -2.31, 19.78], [-1.99, 5.78, 20.56], [-6.06, -3.53, 21.36], [-2.04, 5.77, 23.05], [-2.01, 3.46, 23.72], [-7.99, -2.55, 24.8], [-8.0, 0.0, 6.87], [-2.0, 8.09, 7.53], [-2.0, -1.15, 8.37], [-2.0, 8.09, 9.99], [-2.0, -1.16, 10.81], [-8.0, 0.0, 11.61], [-2.0, -1.16, 13.25], [-8.0, 0.0, 14.06], [-2.0, 8.09, 14.88], [-8.0, 0.0, 16.51], [-2.0, 8.09, 17.33], [-2.0, -1.16, 18.15], [-2.0, 8.09, 19.78], [-2.02, -1.15, 20.63], [-8.06, 0.03, 21.51], [-1.88, -0.99, 23.12], [-4.1, 7.05, 23.74], [-2.14, 8.31, 24.87], [-4.57, 0.3, 38.05], [-2.57, 2.04, 38.05], [-2.07, -0.56, 38.05], [-4.07, -2.3, 35.87], [-3.07, 0.59, 35.82], [-3.07, 8.68, 35.82], [-4.57, 0.3, 33.73], [-2.57, 2.04, 33.73], [-2.07, -0.56, 33.73], [-4.07, -2.3, 31.55], [-3.06, 0.6, 31.6], [-3.08, 8.66, 31.59], [-4.57, 0.4, 29.52], [-2.56, 2.04, 29.41], [-2.01, -0.53, 29.49], [-4.01, -2.3, 25.92], [-3.14, 0.45, 27.38], [-3.24, 8.59, 27.4], [-5.57, 5.5, 38.05], [-3.57, 7.24, 38.05], [-3.07, 4.64, 38.05], [-5.07, 2.9, 35.87], [-4.07, 5.79, 35.82], [-2.07, 3.48, 35.82], [-5.57, 5.5, 33.73], [-3.57, 7.23, 33.73], [-3.07, 4.64, 33.73], [-5.07, 2.91, 31.62], [-4.06, 5.81, 31.59], [-2.06, 3.47, 31.55], [-5.55, 5.44, 29.5], [-3.5, 7.2, 29.51], [-3.06, 4.62, 29.43], [-5.15, 2.96, 27.3], [-4.13, 5.93, 27.38], [-2.09, 3.47, 27.23], [-8.57, -3.16, 38.05], [-6.57, -1.43, 38.05], [-6.07, -4.03, 38.05], [-8.07, -5.76, 35.87], [-7.07, -2.87, 35.82], [-7.07, 5.22, 35.82], [-8.57, -3.16, 33.73], [-6.57, -1.43, 33.73], [-6.07, -4.03, 33.73], [-8.07, -5.77, 31.62], [-7.07, -2.86, 31.6], [-7.07, 5.2, 31.6], [-8.58, -3.16, 29.4], [-6.63, -1.4, 29.51], [-6.14, -4.08, 29.53], [-8.06, -5.82, 27.31], [-6.83, -2.84, 27.39], [-7.02, 5.46, 27.4], [-9.57, 2.04, 38.05], [-7.57, 3.77, 38.05], [-7.07, 1.17, 38.05], [-9.07, -0.56, 35.87], [-8.07, 2.33, 35.82], [-6.07, 0.02, 35.82], [-9.57, 2.04, 33.73], [-7.57, 3.77, 33.73], [-7.07, 1.17, 33.73], [-9.07, -0.56, 31.62], [-8.06, 2.34, 31.55], [-6.07, 0.01, 31.59], [-9.55, 2.02, 29.45], [-7.58, 3.77, 29.42], [-7.07, 1.18, 29.43], [-8.97, -0.55, 27.31], [-8.09, 2.32, 27.27], [-5.85, -0.17, 27.41]], "largest_force_eV_per_A": 0.046}, "notes_on_the_results": {"warnings": ["The joined cell has rearranged, moving an atom of Li in Li₂S by 2.1 Å and an atom of La in LaZn₅ by 1.4 Å, and another search could end elsewhere.", "The crystals have begun to react or mix, and the values include that. These atoms have lost at least half of their shortest bonds to their own crystal, and are bonded to the other: 1 La of LaZn₅ (from Zn to S)."]}, "run_times": ["structure search with the learned potential PET-MAD and D3 (198 atoms): 338 s on 16 vCPUs (AMD EPYC).", "r²SCAN+rVV10 potentials and edges of a bulk crystal in our DFT code (3 atoms): 6 s on 16 vCPUs (AMD EPYC).", "HSE06 band edges of a bulk crystal in our DFT code (3 atoms): 5 s on 16 vCPUs (AMD EPYC).", "r²SCAN+rVV10 relaxation of a slab in our DFT code, 5 runs (72 to 198 atoms): 26 to 1,625 s each on 16 vCPUs (AMD EPYC, Intel Xeon).", "r²SCAN+rVV10 single point of a slab in our DFT code, 2 runs (198 atoms): 191 to 298 s each on 60 vCPUs (Intel Xeon).", "r²SCAN+rVV10 single point of a slab in our DFT code, 3 runs (72 to 126 atoms): 50 to 94 s each on 16 vCPUs (AMD EPYC, Intel Xeon)."]}